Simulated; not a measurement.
{"formula": "BaLaNi2", "space_group": "Amm2", "property": "plasma frequency and Fermi velocity", "method": {"name": "r²SCAN", "program": "The DFT code and BoltzTraP2 26.3.1", "known_error": "In our tests on 28 metals, its plasma frequencies missed the measured ones by 13% in the median and were mostly too high, most of all in the magnets Fe and FeSn, at 1.7 and 2.6 times the measured."}, "notes": ["BoltzTraP2 interpolated the bands from 316 irreducible k-points. The sums over the Fermi surface are at 300 K, without spin–orbit coupling. The plasma frequency is Drude's, unscreened. All electrons are taken to have one mean free path λ, which isn't calculated. Correlations that make electrons heavier are left out."], "caution": "The crystal's structure or ground state is in some doubt; see the notes after the results.", "values": {"plasma_frequency_eV": 2.51, "rms_fermi_velocity_1e5_m_per_s": 2.47, "resistivity_times_mean_free_path_1e-16_ohm_m2": 21.8, "lowest_plasma_frequency_eV": 2.08, "highest_plasma_frequency_eV": 2.91, "resistivity_times_mean_free_path_along_best_axis_1e-16_ohm_m2": 18.0, "resistivity_times_mean_free_path_along_worst_axis_1e-16_ohm_m2": 28.7}, "structure": {"cell": {"a": 4.121, "b": 4.078, "c": 13.069}, "sites": [["Ba", "2a", 0, 0, 0], ["La", "2b", 0.5, 0, 0.2592], ["Ni", "2a", 0, 0, 0.7068], ["Ni", "2b", 0.5, 0, 0.6167]], "relaxed_in": "r²SCAN", "starting_structure": "a guess, made by putting other elements into a structure that a learned potential had relaxed, and scaling its cell"}, "ground_state": {"method": "r²SCAN", "program": "dft", "energy_above_hull_meV_per_atom": 153, "magnetic_order": "none"}, "notes_on_the_results": {"notes": ["The plasma frequency is 2.91 eV along b, 2.46 along a and 2.08 along c, with a root mean square of 2.51. On their own k-mesh, these sums have 1.08 states per eV and atom at the Fermi level.", "The resistivity times λ is 18.0 × 10⁻¹⁶ Ω m² along b, 21.1 along a and 28.7 along c, with a harmonic mean of 21.8.", "The remaining notes are on the crystal's structure and ground state.", "The crystal's relaxation moved far from the starting structure."]}, "run_times": {"this_property": ["r²SCAN single point with band energies, 3 runs (4 atoms, 400 k-points): from 18 s (bands at 132 k-points) to 29 s (bands at 320 k-points) on 4 vCPUs (AMD EPYC), summing to 68 s.", "BoltzTraP2, band interpolation and Boltzmann transport, 2 runs (4 atoms, 5 bands): 4 s (132 irreducible k-points) and 4 s (316 irreducible k-points) on 4 vCPUs (AMD EPYC).", "Together these used 5.1 vCPU-minutes."]}}